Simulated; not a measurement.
{"property": "energy of a planar fault in a random alloy", "host": "Cu", "host_structure": "fcc", "alloy": "Cu(1−x)Ti(x) at x = 0.083", "fault": "midpoint of the slip by 1/6[1 1 -2] on (1 1 1)", "series": ["The midpoint of the slip by 1/6[1 1 -2] on (1 1 1) in fcc Cu(1−x)Ti(x)", "The midpoint of the slip by 1/6[1 1 -2] on (1 1 1) in fcc Cu with a guest on a twelfth of the sites of Cu"], "definition": "The energy is the excess over the same cell before it slips, for each unit of area. The midpoint lies at or near the top of the slip's barrier. It's the mean over six planes, each slipped in turn, with no atoms changing places, and so with no segregation. The alloy is taken as random, in the host's structure, and needn't be stable so.", "method": "r²SCAN, with plane waves and PAW, in a leaning periodic cell of 72 atoms with no vacuum, and one fault in its 13 Å. The cell is a special quasirandom one of our own making, with as many guests in each plane, annealed so that their pairs, and the changes in those on slipping, are near a random alloy's. Its volume and atoms were relaxed. After each slip the atoms and the cell's height relaxed again, with each atomic plane's centre held sideways. The plane waves faded out smoothly about a cutoff of 450 eV, with Gaussian smearing of 0.2 eV, and energies are taken to zero width. It was relaxed on 3×3×2 k-points, and its energy is on 6×6×4. The DFT code's search for lower electronic states ran on each final structure, on the coarser mesh, and included magnetic ones. PBEsol and RPBE repeated every slip as single points on r²SCAN's structures, at 360 and 360 eV. The structures were scaled by 0.997 for PBEsol and 1.027 for RPBE, which brings the pure host to that functional's own volume. There is no spin–orbit coupling, and no vibration or temperature. r²SCAN took 3 such cells, from different seeds, and the energy is their mean. The other methods took the first alone, and add r²SCAN's change from that to the mean. The details below are the first's.", "known_errors": "The energy of slip hasn't been checked against measurements. Denser k-meshes moved three metallic alloys' energies by about 2 mJ/m² or less, which is up to a third of a small one. Six pure metals in this short cell were within 3 mJ/m² of their own records, which is 16% for Ag. Dilute cells from different seeds can be alike, and then understate the error. ", "doubts": ["Some of these results are doubtful; see the notes after them."], "fault_energy_mJ_per_m2": {"r2SCAN": 157, "PBEsol": 164, "RPBE": 135}, "agreement": "The methods agree on the sign. They span 29, or 19% of their mean size.", "by_cell_r2SCAN_mJ_per_m2": [156, 163, 153], "by_slip_mJ_per_m2": {"r2SCAN": [148, 153, 100, 135, 217, 184], "PBEsol": [155, 158, 125, 141, 214, 187], "RPBE": [126, 130, 95.1, 112, 182, 156]}, "standard_deviation_of_single_slips_r2SCAN_mJ_per_m2": 40.4, "at_the_fault_r2SCAN": {"on_the_coarser_mesh_mJ_per_m2": 155, "expansion_along_the_normal_ang": 0.05, "bonds_across_a_plane": {"Cu–Cu": {"count": 24.0, "mean_ang": 2.569}, "Cu–Ti": {"count": 5.7, "mean_ang": 2.688}, "Ti–Ti": {"count": 0.3, "mean_ang": 2.82}}}, "before_the_slip_r2SCAN": {"a_ang": 3.621, "a_over_the_host's": 1.0127, "bonds_in_the_cell": {"Cu–Cu": {"count": 362.0, "mean_ang": 2.554}, "Cu–Ti": {"count": 68.0, "mean_ang": 2.594}, "Ti–Ti": {"count": 2.0, "mean_ang": 2.742}}, "mean_bader_charges_e": {"Cu": -0.12, "Ti": 1.34}, "cell_ang": [[7.681, -4.435, 0.0], [0.0, 8.87, 0.0], [0.0, 0.0, 12.544]], "atoms_ang": ["Cu 1.264 0.746 1.079", "Cu 2.550 2.961 1.062", "Cu 3.807 0.779 1.076", "Cu 5.103 3.019 1.043", "Ti 6.392 0.772 1.030", "Cu 0.033 7.420 1.065", "Cu 1.290 5.158 1.037", "Cu 2.551 -1.498 1.084", "Cu 3.804 5.166 0.983", "Cu 5.057 -1.447 0.994", "Cu 6.404 -3.700 1.003", "Cu -0.020 2.940 1.064", "Cu 2.556 1.470 3.129", "Cu 3.797 3.646 3.136", "Cu 5.109 1.508 3.179", "Cu 6.416 3.657 3.113", "Cu 0.010 5.918 3.173", "Cu 1.302 -0.755 3.135", "Cu 2.513 5.900 3.144", "Cu 3.865 -0.709 3.119", "Ti 5.094 -2.977 3.076", "Cu 6.411 -0.732 3.158", "Cu 0.027 1.465 3.136", "Cu 1.259 3.708 3.115", "Cu -0.009 -0.059 5.162", "Cu 1.365 2.255 5.165", "Cu 2.613 -0.024 5.169", "Cu 3.846 2.205 5.247", "Cu 5.140 -0.011 5.228", "Cu 6.406 2.193 5.237", "Cu 0.059 4.489 5.236", "Cu 1.308 6.678 5.251", "Cu 2.584 4.454 5.219", "Cu 3.845 -2.216 5.241", "Cu 5.117 4.372 5.231", "Ti 6.481 -2.241 5.334", "Ti 1.317 0.719 7.239", "Cu 2.594 3.000 7.321", "Cu 3.902 0.729 7.287", "Cu 5.116 2.915 7.327", "Cu 6.422 0.716 7.308", "Cu -0.028 7.354 7.311", "Cu 1.319 5.203 7.322", "Cu 2.590 -1.524 7.314", "Cu 3.876 5.172 7.317", "Cu 5.138 -1.482 7.386", "Cu 6.384 -3.759 7.364", "Cu 0.063 3.020 7.361", "Cu 2.582 1.516 9.400", "Cu 3.856 3.718 9.402", "Cu 5.092 1.484 9.397", "Cu 6.383 3.652 9.392", "Cu -0.017 5.890 9.392", "Cu 1.242 -0.783 9.396", "Cu 2.539 5.926 9.410", "Cu 3.812 -0.733 9.366", "Cu 5.063 -2.954 9.433", "Cu 6.373 -0.683 9.422", "Ti -0.030 1.502 9.487", "Cu 1.327 3.722 9.398", "Cu -0.047 -0.036 11.528", "Cu 1.278 2.263 11.571", "Ti 2.520 0.004 11.490", "Cu 3.861 2.262 11.519", "Cu 5.100 0.028 11.440", "Cu 6.401 2.233 11.465", "Cu -0.005 4.411 11.456", "Cu 1.240 6.597 11.516", "Cu 2.553 4.422 11.476", "Cu 3.803 -2.242 11.477", "Cu 5.120 4.450 11.474", "Cu 6.346 -2.177 11.552"]}, "notes_on_the_results": {"doubts": ["For 14 of the structures r²SCAN's search found a state with moments on most atoms of an element, of up to 0.6 μB, and up to 2.1 meV an atom lower. The host isn't a magnet, so that was taken as the functional's error, and the state without spin is given. Other structures kept more local moments, so their energies may be too low against these.", "In RPBE a state with moments on most atoms of an element lay lower, and was set aside for the one without spin.", "r²SCAN gave atoms moments of up to 0.52 μB, though the host isn't a magnet. It tends to overstate metals' magnetism."]}, "run_times": ["r²SCAN relaxation of the perfect crystal, in the DFT code (1 atoms): 12 s on 8 vCPUs (AMD EPYC).", "r²SCAN relaxation and single point of the perfect alloy, in the DFT code, 3 runs (72 atoms): 685 to 1,576 s each on 16 vCPUs (AMD EPYC).", "r²SCAN relaxation and single point of the alloy, slipped on one plane, in the DFT code, 18 runs (72 atoms): 694 to 2,750 s each on 16 vCPUs (AMD EPYC).", "PBEsol search for the perfect crystal's volume, in the DFT code (1 atoms): 4 s on 8 vCPUs (AMD EPYC).", "PBEsol single points on r²SCAN's structures, in the DFT code, 7 runs (72 atoms): 300 to 738 s each on 16 vCPUs (AMD EPYC).", "RPBE search for the perfect crystal's volume, in the DFT code (1 atoms): 6 s on 8 vCPUs (AMD EPYC).", "RPBE single points on r²SCAN's structures, in the DFT code, 7 runs (72 atoms): 402 to 480 s each on 16 vCPUs (AMD EPYC)."]}